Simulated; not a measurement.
{"material": "Fm-3m Ac(111) on P-62m CaAgP(10-10)", "family": "metals on semiconductors and insulators", "design": {"substrate": "CaAgP", "film": "Ac", "fit": 1}, "method": "One abrupt interface between two stoichiometric slabs in vacuum, at 0 K, with the film strained to the substrate. Indices are on the axes of each space group's standard setting. Each crystal was relaxed beforehand in r²SCAN+rVV10 in VASP. The learned potential PET-MAD ranked its faces and endings, and with D3 chose the arrangement, and but for magnetic metals and some other magnets set the film's thinning and inner displacements and each slab's far face, which DFT holds as they are. r²SCAN+rVV10 in our DFT code (PAW, 480 eV, dipole correction) relaxed up to 6 Å on each side of the interface, and the same atoms of each slab alone, for up to three pairs of endings. The values are those of the pair with the highest work of separation less the cost of its two cuts, which is the potential's less what the bare slabs gain in DFT. Band edges are those of the unstrained bulk crystals in HSE06, plus any spin–orbit shift from r²SCAN in VASP, lined up by the atoms' potentials in each slab's middle, and followed to the interface along any field there.", "check_against_measurements": {"summary": "The barriers were compared with published measurements on 249 pairs, whatever face was measured and with a pair's two barriers related by its measured gap, and were 0.45 eV off for electrons and 0.53 for holes (root mean square), with the largest misses on wide gaps. Their differences between two substrates under one metal beat predicting none, though for electrons only narrowly without the gaps of over 5 eV, but those between two metals on one substrate didn't: they were 0.44 eV off against 0.38, though 70% of those measured at 0.2 eV or more had the right sign. The works were compared with those of 62 pairs, mostly from liquid drops on ceramics or glass and then raised by 28% (the median by which the solid metals' calculated surface energies exceed their liquids' measured surface tensions), and were 0.76 J/m² too high on average, most of all on nitrides, SiC and diamond, and their differences were worse than predicting none (1.04 against 0.54 J/m²). The dipole is unchecked. Where two metals' barriers were calculated to differ by 0.65 eV or more, the measured difference was typically a third of that, so a ranking of metals is the calculation's, and may not hold in real contacts. The 25 electron barriers that were calculated at 0.6 eV or less, with 1.5 eV or more for holes, were 0.5 eV too low on average. About a fifth of the library was added after this comparison: most of its magnets, ordered alloys and semimetals, every crystal of over 24 atoms, and those with Pr, Nd or a noble gas. Eleven electron barriers with those metals, seven of them Cr's, were then 0.77 eV off, or 0.43 without Cr on BN, which was 2.2 eV too low. Three more were stopped unfinished.", "properties": {"electron barrier": {"bar": "missed, with an error in a change of substrate of 0.63 eV, against a bar of 0.40 and 1.31 for predicting no change", "least_change_taken_as_resolved": "0.65 eV"}, "hole barrier": {"bar": "missed, with an error in a change of substrate of 0.80 eV, against a bar of 0.40 and 1.71 for predicting no change", "least_change_taken_as_resolved": "0.8 eV"}}, "failed": {"a barrier's change between two metals on one substrate": "an error of 0.44 eV, against a bar of 0.40 and 0.38 for predicting no change", "work of separation": "an error in a change of 1.04 J/m², against a bar of 0.45 and 0.54 for predicting no change"}}, "known_limit": "Against measurements of liquid metals on crystals with a gap, this method's works of separation did worse than predicting no change. They are those of ideal, clean faces, and can be many times the measured ones, above all on diamond, SiC and nitrides.", "warnings": ["Nothing tests how far the two crystals would react in time, or whether this interface could be grown. Other faces, endings or oxygen contents can give very different values."], "caution": "Some of these results are doubtful; see the notes after them.", "substrate": {"formula": "CaAgP", "space_group": "P-62m", "lattice_lengths_A": [7.004, 7.004, 4.173], "face": "(10-10)", "cells_in_the_ending": 1, "outer_planes_before_relaxing": "Ag, P at 0.5 Å, Ca at 1.0 Å, Ca at 2.0 Å", "on_the_relaxed_bare_face": "each element's outermost atom lies at a depth of 0.0 Å for Ag, 0.3 Å for P and 0.5 Å for Ca", "hse06_gap_eV": 0.14, "r2scan_rvv10_gap_without_spin_orbit_coupling_eV": 0.08, "spin_orbit_coupling_included": true, "bare_ionisation_energy_eV": 3.72, "bare_electron_affinity_eV": 3.58}, "film": {"formula": "Ac", "space_group": "Fm-3m", "lattice_lengths_A": [5.657, 5.657, 5.657], "face": "(111)", "cells_in_the_ending": 1, "outer_planes_before_relaxing": "Ac, Ac at 3.3 Å", "note": "The lattice lengths are the unstrained crystal's, and the bare levels the strained film's.", "bare_work_function_eV": 3.1}, "fit": "2 cells of Ac(111) on 1 of CaAgP(10-10), with [10-1] along [0001], in 29.2 Å² and 44 atoms; the film is strained by +4.3% and +1.1% in the plane and −1.2% along its normal", "values": {"electron_barrier_eV": 0.03, "hole_barrier_eV": 0.12, "work_of_separation_J_per_m2": 2.18, "shortest_distance_across_A": 3.23, "interface_dipole_eV": -0.51}, "standard_errors": {"electron_barrier_eV": 0.2, "hole_barrier_eV": 0.2, "interface_dipole_eV": 0.2}, "definitions": {"electron_barrier_eV": "The substrate's conduction edge less the Fermi level.", "hole_barrier_eV": "The Fermi level less the substrate's valence edge.", "work_of_separation_J_per_m2": "The energy to part the interface into two relaxed slabs, with the film still strained.", "shortest_distance_across_A": "The shortest distance between an atom of the substrate and one of the film.", "interface_dipole_eV": "How far joining raises the film's levels against the substrate's, from where a common vacuum level puts them.", "standard_errors": "Rough allowances for tied endings, a field in a slab, charge in r²SCAN's bands or a semimetal's gap on the k-mesh. They aren't statistical, and leave out the method's own error."}, "search": ["the learned potential PET-MAD, with D3's dispersion, relaxed 48 placings of 3 pairs of endings, and has a work of separation of 2.44 J/m² for this one", "CaAgP ends, before relaxing and in one cell of its face, in Ag, P at 0.5 Å, Ca at 1.0 Å, Ca at 2.0 Å"], "other_endings": ["in the same DFT with CaAgP ending in CaAgP, Ag at 1.5 Å, P at 2.0 Å, Ca at 2.5 Å, which ranks 0.29 J/m² behind: electron barrier −0.04 eV, hole barrier 0.18 eV, dipole −0.02 eV and work of separation 1.90 J/m², with a bare ionisation energy of 3.30 eV for CaAgP and Ac–P nearest across (its joined cell's furthest atom, of Ac, moved 0.73 Å; less sure, for charge in r²SCAN's own bands and a negative barrier)", "in the same DFT with CaAgP ending in Ca, P at 0.5 Å, Ag at 1.0 Å, CaAgP at 2.5 Å, which ranks 0.38 J/m² behind: electron barrier 0.09 eV, hole barrier 0.05 eV, dipole +0.60 eV and work of separation 1.79 J/m², with a bare ionisation energy of 2.55 eV for CaAgP and Ac–P nearest across (its joined cell's furthest atom, of Ac, moved 0.78 Å; less sure, for charge in r²SCAN's own bands)"], "bonding": "shortest distance across 3.23 Å (Ac–Ag, the film's atom first); contacts within 1.17 times their covalent radii and 0.7 Å of both atoms' shortest: Ac–Ag 10.3 per nm² at 3.23–3.26 Å, Ac–P 10.3 per nm² at 3.28–3.30 Å, Ac–Ca 10.3 per nm² at 3.92–3.93 Å", "structure": {"cell_A": [[4.173, 0.0, 0.0], [0.0, 7.004, 0.0], [0.0, 0.0, 48.0]], "symbols": "Ca Ag P Ag P Ca Ca P Ag Ca Ag P Ag P Ca Ca P Ag Ca Ag P Ag P Ca Ca P Ag Ca Ag P Ag P Ca Ca P Ag Ac Ac Ac Ac Ac Ac Ac Ac", "substrate_atoms": 36, "positions_from_the_learned_potential_A": [[4.17, 2.83, 6.93], [2.09, 5.46, 7.07], [0.0, 0.02, 6.92], [2.08, 0.91, 8.4], [2.09, 3.49, 8.8], [4.17, 5.59, 9.4], [4.17, 2.03, 10.43], [2.09, 7.0, 10.94], [2.09, 4.38, 11.41], [0.0, 6.39, 12.93], [2.09, 1.74, 12.93], [0.0, 3.5, 12.93], [2.09, 4.38, 14.46], [2.09, 0.0, 14.95], [0.0, 2.06, 15.44], [0.0, 5.56, 16.5], [2.09, 3.5, 16.98], [2.09, 0.88, 17.48], [0.0, 2.89, 19.0], [2.09, 5.25, 19.0], [0.0, 7.0, 19.0], [2.09, 0.88, 20.52], [2.09, 3.5, 21.02], [0.0, 5.56, 21.5], [0.0, 2.06, 22.56], [2.09, 7.0, 23.04], [2.09, 4.38, 23.54], [0.0, 6.4, 25.03], [2.09, 1.76, 25.04], [0.0, 3.5, 25.09], [2.09, 4.35, 26.58], [2.09, 6.98, 27.0], [0.0, 2.03, 27.57], [4.17, 5.51, 28.58], [2.09, 3.53, 29.28], [2.09, 0.73, 29.5], [0.03, 0.78, 41.08], [2.12, 6.68, 38.03], [4.17, 5.87, 34.94], [0.0, 2.29, 31.44], [2.11, 4.28, 41.08], [0.03, 3.18, 38.03], [2.09, 2.39, 34.82], [2.08, 5.56, 31.84]], "relaxed_positions_A": [[4.17, 2.83, 6.93], [2.09, 5.46, 7.07], [0.0, 0.02, 6.92], [2.08, 0.91, 8.4], [2.09, 3.49, 8.8], [4.17, 5.59, 9.4], [4.17, 2.03, 10.43], [2.09, 7.0, 10.94], [2.09, 4.38, 11.41], [0.0, 6.39, 12.93], [2.09, 1.74, 12.93], [0.0, 3.5, 12.93], [2.09, 4.38, 14.46], [2.09, 0.0, 14.95], [0.0, 2.06, 15.44], [0.0, 5.56, 16.5], [2.09, 3.5, 16.98], [2.09, 0.88, 17.48], [0.0, 2.89, 19.0], [2.09, 5.25, 19.0], [0.0, 7.0, 19.0], [2.09, 0.88, 20.52], [2.09, 3.5, 21.02], [0.0, 5.56, 21.5], [0.0, 2.06, 22.56], [2.09, 7.0, 23.04], [2.09, 4.38, 23.54], [0.0, 6.38, 25.04], [2.09, 1.75, 25.06], [0.0, 3.49, 25.09], [2.09, 4.34, 26.6], [2.09, 6.98, 27.0], [0.0, 2.02, 27.59], [4.17, 5.5, 28.59], [2.09, 3.51, 29.33], [2.09, 0.7, 29.51], [-0.01, 1.24, 41.38], [2.08, 7.14, 38.33], [4.18, 5.84, 35.09], [0.0, 2.22, 31.51], [2.08, 4.74, 41.38], [-0.0, 3.64, 38.33], [2.09, 2.36, 34.97], [2.09, 5.55, 31.92]], "largest_force_eV_per_A": 0.039}, "notes_on_the_results": {"warnings": ["The Fermi level has reached r²SCAN's own valence band, whose carriers hold it back, so the barriers are less sure. The edges are read just behind the relaxed atoms."]}, "run_times": ["structure search with the learned potential PET-MAD and D3 (44 atoms): 91 s on 16 vCPUs (Intel Xeon).", "r²SCAN+rVV10 potentials and edges of a bulk crystal in our DFT code (9 atoms): 7 s on 16 vCPUs (AMD EPYC).", "HSE06 band edges of a bulk crystal in our DFT code (9 atoms): 9 s on 16 vCPUs (AMD EPYC).", "r²SCAN+rVV10 relaxation of a slab in our DFT code, 4 runs (8 to 44 atoms): 28 to 1,164 s each on 16 vCPUs (AMD EPYC, Intel Xeon).", "r²SCAN+rVV10 single point of a slab in our DFT code, 4 runs (8 to 44 atoms): 27 to 524 s each on 16 vCPUs (Intel Xeon).", "r²SCAN+rVV10 relaxation of a slab in our DFT code, 3 runs (36 atoms): 45 to 65 s each on 16 vCPUs (AMD EPYC, Intel Xeon).", "r²SCAN+rVV10 single point of a slab in our DFT code, 3 runs (36 atoms): 57 to 122 s each on 16 vCPUs (Intel Xeon)."]}